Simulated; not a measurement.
{"material": "I4/mmm WSi₂(001) on Fm-3m CaTe(100)", "family": "metals on semiconductors and insulators", "design": {"substrate": "CaTe", "film": "WSi2", "fit": 1}, "method": "One abrupt interface between two stoichiometric slabs in vacuum, at 0 K, with the film strained to the substrate. Indices are on the axes of each space group's standard setting. Each crystal was relaxed beforehand in r²SCAN+rVV10 in VASP. The learned potential PET-MAD ranked its faces and endings, and with D3 chose the arrangement, and but for magnetic metals and some other magnets set the film's thinning and inner displacements and each slab's far face, which DFT holds as they are. r²SCAN+rVV10 in our DFT code (PAW, 480 eV, dipole correction) relaxed up to 6 Å on each side of the interface, and the same atoms of each slab alone, for up to three pairs of endings. The values are those of the pair with the highest work of separation less the cost of its two cuts, which is the potential's less what the bare slabs gain in DFT. Band edges are those of the unstrained bulk crystals in HSE06, plus any spin–orbit shift from r²SCAN in VASP, lined up by the atoms' potentials in each slab's middle, and followed to the interface along any field there.", "check_against_measurements": {"summary": "The barriers were compared with published measurements on 249 pairs, whatever face was measured and with a pair's two barriers related by its measured gap, and were 0.45 eV off for electrons and 0.53 for holes (root mean square), with the largest misses on wide gaps. Their differences between two substrates under one metal beat predicting none, though for electrons only narrowly without the gaps of over 5 eV, but those between two metals on one substrate didn't: they were 0.44 eV off against 0.38, though 70% of those measured at 0.2 eV or more had the right sign. The works were compared with those of 62 pairs, mostly from liquid drops on ceramics or glass and then raised by 28% (the median by which the solid metals' calculated surface energies exceed their liquids' measured surface tensions), and were 0.76 J/m² too high on average, most of all on nitrides, SiC and diamond, and their differences were worse than predicting none (1.04 against 0.54 J/m²). The dipole is unchecked. Where two metals' barriers were calculated to differ by 0.65 eV or more, the measured difference was typically a third of that, so a ranking of metals is the calculation's, and may not hold in real contacts. The 25 electron barriers that were calculated at 0.6 eV or less, with 1.5 eV or more for holes, were 0.5 eV too low on average. About a fifth of the library was added after this comparison: most of its magnets, ordered alloys and semimetals, every crystal of over 24 atoms, and those with Pr, Nd or a noble gas. Eleven electron barriers with those metals, seven of them Cr's, were then 0.77 eV off, or 0.43 without Cr on BN, which was 2.2 eV too low. Three more were stopped unfinished.", "properties": {"electron barrier": {"bar": "missed, with an error in a change of substrate of 0.63 eV, against a bar of 0.40 and 1.31 for predicting no change", "least_change_taken_as_resolved": "0.65 eV"}, "hole barrier": {"bar": "missed, with an error in a change of substrate of 0.80 eV, against a bar of 0.40 and 1.71 for predicting no change", "least_change_taken_as_resolved": "0.8 eV"}}, "failed": {"a barrier's change between two metals on one substrate": "an error of 0.44 eV, against a bar of 0.40 and 0.38 for predicting no change", "work of separation": "an error in a change of 1.04 J/m², against a bar of 0.45 and 0.54 for predicting no change"}}, "known_limit": "Against measurements of liquid metals on crystals with a gap, this method's works of separation did worse than predicting no change. They are those of ideal, clean faces, and can be many times the measured ones, above all on diamond, SiC and nitrides. Our DFT code often warns that a k-mesh, which is shifted off Γ, lacks the crystal's symmetry. For 107 bulk crystals with that warning, the HSE06 gaps were within 0.1 eV of VASP's. Its effect on the slabs is untested.", "warnings": ["Nothing tests how far the two crystals would react in time, or whether this interface could be grown. Other faces, endings or oxygen contents can give very different values."], "substrate": {"formula": "CaTe", "space_group": "Fm-3m", "lattice_lengths_A": [6.36, 6.36, 6.36], "face": "(100)", "cells_in_the_ending": 1, "outer_planes_before_relaxing": "CaTe, CaTe at 3.2 Å", "on_the_relaxed_bare_face": "each element's outermost atom lies at a depth of 0.0 Å for Te and 0.2 Å for Ca", "hse06_gap_eV": 2.02, "r2scan_rvv10_gap_without_spin_orbit_coupling_eV": 1.9, "spin_orbit_coupling_included": true, "bare_ionisation_energy_eV": 4.66, "bare_electron_affinity_eV": 2.63}, "film": {"formula": "WSi2", "space_group": "I4/mmm", "lattice_lengths_A": [3.204, 3.204, 7.795], "face": "(001)", "cells_in_the_ending": 1, "outer_planes_before_relaxing": "Si, W at 1.3 Å, Si at 2.6 Å", "on_the_relaxed_bare_face": "each element's outermost atom lies at a depth of 0.0 Å for Si and 1.3 Å for W", "note": "The lattice lengths are the unstrained crystal's, and the bare levels the strained film's.", "bare_work_function_eV": 4.66}, "fit": "2 cells of WSi₂(001) on 1 of CaTe(100), with [1-10] along [011], in 20.2 Å² and 30 atoms; the film is strained by −0.7% and −0.7% in the plane and +0.4% along its normal", "values": {"electron_barrier_eV": 0.45, "hole_barrier_eV": 1.57, "work_of_separation_J_per_m2": 1.01, "shortest_distance_across_A": 2.86, "interface_dipole_eV": 1.57}, "standard_errors": {}, "definitions": {"electron_barrier_eV": "The substrate's conduction edge less the Fermi level.", "hole_barrier_eV": "The Fermi level less the substrate's valence edge.", "work_of_separation_J_per_m2": "The energy to part the interface into two relaxed slabs, with the film still strained.", "shortest_distance_across_A": "The shortest distance between an atom of the substrate and one of the film.", "interface_dipole_eV": "How far joining raises the film's levels against the substrate's, from where a common vacuum level puts them."}, "search": ["the learned potential PET-MAD, with D3's dispersion, relaxed 32 placings, and has a work of separation of 0.95 J/m² for this one", "CaTe ends, before relaxing and in one cell of its face, in CaTe, CaTe at 3.2 Å", "WSi₂ ends, before relaxing and in one cell of its face, in Si, W at 1.3 Å, Si at 2.6 Å"], "other_endings": [], "bonding": "shortest distance across 2.86 Å (Si–Te, the film's atom first); contacts within 1.17 times their covalent radii and 0.7 Å of both atoms' shortest: Si–Te 4.9 per nm² at 2.86 Å, Si–Ca 4.9 per nm² at 2.93 Å", "structure": {"cell_A": [[4.497, 0.0, 0.0], [0.0, 4.497, 0.0], [0.0, 0.0, 43.2]], "symbols": "Ca Te Ca Te Ca Te Ca Te Ca Te Ca Te Si W Si Si W Si Si W Si Si W Si Si W Si Si W Si", "substrate_atoms": 12, "positions_from_the_learned_potential_A": [[2.25, 2.25, 7.2], [0.0, 4.5, 7.04], [0.01, 0.0, 10.24], [2.25, 2.25, 10.3], [2.25, 2.25, 13.45], [0.0, 0.0, 13.45], [0.0, 0.0, 16.63], [2.25, 2.25, 16.63], [2.25, 2.24, 19.81], [4.5, 4.49, 19.79], [4.49, 4.48, 22.87], [2.25, 2.24, 23.12], [2.25, 2.25, 36.16], [2.25, 4.5, 34.86], [2.25, 2.25, 33.62], [2.25, 4.49, 32.31], [2.25, 2.25, 31.01], [2.25, 4.49, 29.71], [2.25, 2.24, 28.42], [2.25, 4.5, 27.15], [2.25, 2.24, 25.89], [0.0, 4.5, 36.16], [0.0, 2.25, 34.86], [0.0, 4.49, 33.62], [0.0, 2.25, 32.31], [4.5, 4.5, 31.01], [0.0, 2.25, 29.71], [0.0, 4.49, 28.38], [4.5, 2.25, 27.15], [0.01, 4.5, 25.79]], "relaxed_positions_A": [[2.25, 2.25, 7.2], [0.0, 4.5, 7.04], [0.01, 0.0, 10.24], [2.25, 2.25, 10.3], [2.25, 2.25, 13.45], [0.0, 0.0, 13.45], [0.0, 0.0, 16.63], [2.25, 2.25, 16.63], [2.25, 2.25, 19.81], [4.5, 4.49, 19.77], [4.5, 4.49, 22.87], [2.25, 2.24, 23.07], [2.26, 2.25, 36.22], [2.25, 4.5, 34.93], [2.25, 2.24, 33.68], [2.25, 4.49, 32.37], [2.25, 2.25, 31.07], [2.25, 4.5, 29.75], [2.25, 2.25, 28.47], [2.25, 4.49, 27.19], [2.25, 2.25, 25.93], [0.01, 4.5, 36.22], [0.0, 2.25, 34.93], [0.01, 4.49, 33.68], [0.0, 2.25, 32.37], [4.5, 4.5, 31.07], [0.0, 2.25, 29.75], [0.0, 4.5, 28.42], [4.5, 2.25, 27.19], [0.01, 4.5, 25.8]], "largest_force_eV_per_A": 0.053}, "run_times": ["structure search with the learned potential PET-MAD and D3 (30 atoms): 92 s on 16 vCPUs (AMD EPYC).", "r²SCAN+rVV10 potentials and edges of a bulk crystal in our DFT code (2 atoms): 4 s on 16 vCPUs (AMD EPYC).", "HSE06 band edges of a bulk crystal in our DFT code (2 atoms): 4 s on 16 vCPUs (AMD EPYC).", "r²SCAN+rVV10 relaxation of a slab in our DFT code, 3 runs (12 to 30 atoms): 25 to 91 s each on 16 vCPUs (Intel Xeon).", "r²SCAN+rVV10 single point of a slab in our DFT code, 3 runs (12 to 30 atoms): 20 to 88 s each on 16 vCPUs (Intel Xeon)."]}